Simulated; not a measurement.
{"series": "Ordered monolayers: R–PO(OH)₂ → RPO₃H* + ½ H₂; bare Au(111); 3.92 molecules per nm²", "what_changes": "the tail", "about": "These values are gathered from the members' own records, and the series may have further members that aren't given here. A pair of members is compared in the methods that have both. The methods disagree on it if two put it in opposite orders, each by more than any stated margin, and it's otherwise too close to tell if one is within that margin. Signs are counted likewise. A percentage is null where the mean size is within the margin. Agreement between methods doesn't show that they're right.", "quantities": [{"quantity": "the energy of the equation, per molecule, in eV", "methods_and_checks": ["Plane-wave PAW DFT in VASP 6.6.1, at 0 K with no vibrations. rev-vdW-DF2 relaxed the structures, and r²SCAN+rVV10, optB88-vdW and BEEF-vdW are single points on those. These calculations missed our marks against measured monolayers, as their changes of work function are off by 69 to 87%, mostly too negative, and their energies are unchecked. A second, harder search of 55 random layers found a packing over 0.1 eV lower for 3 of them, by up to 0.3 eV (16%). It moved their changes of work function, which depend strongly on the packing, by about 0.14 eV (12%) on average, and by up to 1.6 eV."], "members": [{"member": "R = ethyl", "rev-vdW-DF2": -0.52, "r²SCAN+rVV10": -0.66, "optB88-vdW": -0.68, "BEEF-vdW": -0.06}, {"member": "R = butyl", "rev-vdW-DF2": -0.66, "r²SCAN+rVV10": -0.81, "optB88-vdW": -0.88, "BEEF-vdW": -0.18}, {"member": "R = pentafluorophenyl", "rev-vdW-DF2": -0.79, "r²SCAN+rVV10": -1.04, "optB88-vdW": -1.09, "BEEF-vdW": -0.34}, {"member": "R = phenyl", "rev-vdW-DF2": -0.73, "r²SCAN+rVV10": -0.91, "optB88-vdW": -0.94, "BEEF-vdW": -0.19}, {"member": "R = benzyl", "rev-vdW-DF2": -0.74, "r²SCAN+rVV10": -0.91, "optB88-vdW": -0.99, "BEEF-vdW": -0.15}, {"member": "R = octyl", "rev-vdW-DF2": -0.99, "r²SCAN+rVV10": -1.14, "optB88-vdW": -1.35, "BEEF-vdW": -0.46}, {"member": "R = 11-aminoundecyl", "rev-vdW-DF2": -1.34, "r²SCAN+rVV10": -1.51, "optB88-vdW": -1.84, "BEEF-vdW": -0.7}, {"member": "R = 11-hydroxyundecyl", "rev-vdW-DF2": -1.31, "r²SCAN+rVV10": -1.47, "optB88-vdW": -1.79, "BEEF-vdW": -0.7}, {"member": "R = undec-10-enyl", "rev-vdW-DF2": -1.18, "r²SCAN+rVV10": -1.35, "optB88-vdW": -1.64, "BEEF-vdW": -0.6}, {"member": "R = undecyl", "rev-vdW-DF2": -1.23, "r²SCAN+rVV10": -1.38, "optB88-vdW": -1.69, "BEEF-vdW": -0.67}, {"member": "R = 12,12,12-trifluorododecyl", "rev-vdW-DF2": -1.37, "r²SCAN+rVV10": -1.55, "optB88-vdW": -1.91, "BEEF-vdW": -0.81}, {"member": "R = biphenyl-4-yl", "rev-vdW-DF2": -1.04, "r²SCAN+rVV10": -1.23, "optB88-vdW": -1.4, "BEEF-vdW": -0.39}, {"member": "R = dodecyl", "rev-vdW-DF2": -1.32, "r²SCAN+rVV10": -1.47, "optB88-vdW": -1.81, "BEEF-vdW": -0.75}, {"member": "R = octadecyl", "rev-vdW-DF2": -1.85, "r²SCAN+rVV10": -2.02, "optB88-vdW": -2.58, "BEEF-vdW": -1.1}], "agreement": {"margin": 0.1, "all methods": {"on_each_member's_sign": {"agree": 13, "disagree": 0, "too_close_to_tell": 1}, "on_each_pair's_order": {"agree": 70, "disagree": 0, "too_close_to_tell": 21}}, "r²SCAN+rVV10 against rev-vdW-DF2": {"on_each_member's_sign": {"agree": 14, "disagree": 0}, "on_each_pair's_order": {"agree": 75, "disagree": 0, "too_close_to_tell": 16}, "mean_difference": -0.17, "mean_absolute_difference_as_percent_of_the_mean_size": 15.8, "mean_absolute_difference_in_changes_between_members_as_percent_of_their_mean_size": 6.5}, "optB88-vdW against rev-vdW-DF2": {"on_each_member's_sign": {"agree": 14, "disagree": 0}, "on_each_pair's_order": {"agree": 76, "disagree": 0, "too_close_to_tell": 15}, "mean_difference": -0.394, "mean_absolute_difference_as_percent_of_the_mean_size": 36.6, "mean_absolute_difference_in_changes_between_members_as_percent_of_their_mean_size": 43.4}, "BEEF-vdW against rev-vdW-DF2": {"on_each_member's_sign": {"agree": 13, "disagree": 0, "too_close_to_tell": 1}, "on_each_pair's_order": {"agree": 71, "disagree": 0, "too_close_to_tell": 20}, "mean_difference": 0.569, "mean_absolute_difference_as_percent_of_the_mean_size": 52.9, "mean_absolute_difference_in_changes_between_members_as_percent_of_their_mean_size": 21.8}}}, {"quantity": "the change of work function, in eV", "methods_and_checks": ["Plane-wave PAW DFT in VASP 6.6.1, at 0 K with no vibrations. rev-vdW-DF2 relaxed the structures, and r²SCAN+rVV10, optB88-vdW and BEEF-vdW are single points on those. These calculations missed our marks against measured monolayers, as their changes of work function are off by 69 to 87%, mostly too negative, and their energies are unchecked. A second, harder search of 55 random layers found a packing over 0.1 eV lower for 3 of them, by up to 0.3 eV (16%). It moved their changes of work function, which depend strongly on the packing, by about 0.14 eV (12%) on average, and by up to 1.6 eV."], "members": [{"member": "R = ethyl", "rev-vdW-DF2": -0.75, "r²SCAN+rVV10": -0.61, "optB88-vdW": -0.68, "BEEF-vdW": -0.51}, {"member": "R = butyl", "rev-vdW-DF2": -1.08, "r²SCAN+rVV10": -0.92, "optB88-vdW": -1.04, "BEEF-vdW": -0.83}, {"member": "R = pentafluorophenyl", "rev-vdW-DF2": 0.57, "r²SCAN+rVV10": 0.68, "optB88-vdW": 0.63, "BEEF-vdW": 0.85}, {"member": "R = phenyl", "rev-vdW-DF2": -1.19, "r²SCAN+rVV10": -1.05, "optB88-vdW": -1.13, "BEEF-vdW": -0.94}, {"member": "R = benzyl", "rev-vdW-DF2": -0.68, "r²SCAN+rVV10": -0.53, "optB88-vdW": -0.63, "BEEF-vdW": -0.44}, {"member": "R = octyl", "rev-vdW-DF2": -0.67, "r²SCAN+rVV10": -0.53, "optB88-vdW": -0.65, "BEEF-vdW": -0.45}, {"member": "R = 11-aminoundecyl", "rev-vdW-DF2": -1.78, "r²SCAN+rVV10": -1.66, "optB88-vdW": -1.75, "BEEF-vdW": -1.51}, {"member": "R = 11-hydroxyundecyl", "rev-vdW-DF2": 0.14, "r²SCAN+rVV10": 0.28, "optB88-vdW": 0.17, "BEEF-vdW": 0.36}, {"member": "R = undec-10-enyl", "rev-vdW-DF2": -0.62, "r²SCAN+rVV10": -0.47, "optB88-vdW": -0.59, "BEEF-vdW": -0.37}, {"member": "R = undecyl", "rev-vdW-DF2": -0.61, "r²SCAN+rVV10": -0.46, "optB88-vdW": -0.58, "BEEF-vdW": -0.38}, {"member": "R = 12,12,12-trifluorododecyl", "rev-vdW-DF2": 0.49, "r²SCAN+rVV10": 0.65, "optB88-vdW": 0.53, "BEEF-vdW": 0.72}, {"member": "R = biphenyl-4-yl", "rev-vdW-DF2": -0.93, "r²SCAN+rVV10": -0.8, "optB88-vdW": -0.89, "BEEF-vdW": -0.7}, {"member": "R = dodecyl", "rev-vdW-DF2": -1.12, "r²SCAN+rVV10": -0.97, "optB88-vdW": -1.07, "BEEF-vdW": -0.87}, {"member": "R = octadecyl", "rev-vdW-DF2": -0.84, "r²SCAN+rVV10": -0.7, "optB88-vdW": -0.79, "BEEF-vdW": -0.6}], "agreement": {"margin": 0.3, "all methods": {"on_each_member's_sign": {"agree": 13, "disagree": 0, "too_close_to_tell": 1}, "on_each_pair's_order": {"agree": 62, "disagree": 0, "too_close_to_tell": 29}}, "r²SCAN+rVV10 against rev-vdW-DF2": {"on_each_member's_sign": {"agree": 13, "disagree": 0, "too_close_to_tell": 1}, "on_each_pair's_order": {"agree": 63, "disagree": 0, "too_close_to_tell": 28}, "mean_difference": 0.141, "mean_absolute_difference_as_percent_of_the_mean_size": 17.3, "mean_absolute_difference_in_changes_between_members_as_percent_of_their_mean_size": 2.2}, "optB88-vdW against rev-vdW-DF2": {"on_each_member's_sign": {"agree": 13, "disagree": 0, "too_close_to_tell": 1}, "on_each_pair's_order": {"agree": 62, "disagree": 0, "too_close_to_tell": 29}, "mean_difference": 0.0429, "mean_absolute_difference_as_percent_of_the_mean_size": 5.2, "mean_absolute_difference_in_changes_between_members_as_percent_of_their_mean_size": 2.3}, "BEEF-vdW against rev-vdW-DF2": {"on_each_member's_sign": {"agree": 13, "disagree": 0, "too_close_to_tell": 1}, "on_each_pair's_order": {"agree": 63, "disagree": 0, "too_close_to_tell": 28}, "mean_difference": 0.243, "mean_absolute_difference_as_percent_of_the_mean_size": 29.6, "mean_absolute_difference_in_changes_between_members_as_percent_of_their_mean_size": 2.7}}}]}